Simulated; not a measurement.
{"reaction": "IrCp + SiH4 → IrH(SiH3)Cp", "what": "Oxidative addition in the gas: the metal inserts into the Si–H bond of SiH4.", "abbreviations": {"Cp": "cyclopentadienyl, C5H5"}, "about": "One reaction of two uncharged molecules in the gas. The first is a precursor for atomic layer or chemical vapour deposition, a fragment of one or the product of its earlier exchanges, and the other a co-reactant, etchant, by-product or radical that it may meet. Such reactions run where doses overlap, and are only analogues of those on a surface. The reaction was listed by rule, so the same pair may react faster in another way, and its molecules may never have been made. Each is taken as a monomer, though some, such as BH3 and many of Al's, dimerise. Formulas show which atoms are joined, and no multiple bonds.", "method": {"program": "PySCF 2.15.1, in Gaussian basis sets with density fitting. Elements beyond Kr have scalar-relativistic core potentials, and lighter ones no relativity.", "search": "The learned potential OrbMol-v2 searched each molecule's shapes, conformers and spins. It sought the path from random guesses with the bonds half made, and by drawing the free molecules together, and followed each saddle down on both sides. Isomers of one complex are taken to interconvert freely.", "structures": "The lowest few forms of each molecule and the lowest path's saddles were relaxed in ωB97X-D3(BJ), in def2-TZVP with def2-SVP on C and H. So were that path's intermediates, and the reactants' complex and the deepest one where the potential binds them by over 34 kJ/mol, in one whole spin. That functional also gave the harmonic vibrations (by finite differences), the dipoles, the Mayer bond orders and the Hirshfeld charges, whose free atoms are spherical, spin-restricted Hartree–Fock ones.", "energies": "Single points on those structures in def2-TZVPD, with no counterpoise correction. ωB97M-V is the main method, and each molecule has the spin that is lowest in it. Open shells are unrestricted, and so is a singlet saddle, pair's complex or molecule with a partly filled d shell, where ωB97X-D3(BJ) finds that lower. Those states were tested for stability only in that functional, from which the others start. The d⁰ molecules of Cr, Ru and Os were tested too, unless a doubt says otherwise, but are taken as open shells only where all four functionals prefer that by 8 kJ/mol or more, since exact exchange favours it. Other singlet molecules are restricted and untested. r²SCAN has no exact exchange, and usually puts barriers too low. Spin–orbit coupling is left out, but for the levels of free O, OH and halogen atoms, which are from separate first-order PBE0 runs in our DFT code.", "CCSD(T)": "On restricted Hartree–Fock orbitals with a frozen core, in def2-TZVPP, plus MP2's change on going to def2-QZVPP. It isn't extrapolated to a complete basis. Transition metals' outer s and p shells, and the d shells of Ga to Br and In to I, are correlated in these valence bases with no counterpoise correction, which overbinds their saddles and complexes (by up to 26 kJ/mol, or 39%, in a few tests in MP2).", "thermal_terms": "Ideal gases at 1 bar, of rigid rotors with unscaled harmonic vibrations, each in one conformer. The entropy of modes under about 100 cm⁻¹ is damped by Grimme's formula. All the methods share these terms.", "rates": "Transition-state theory from the free reactants over each saddle, with Eckart's tunnelling. That is in series with their meeting, as hard spheres 5 Å across, and with the products' parting, by detailed balance with such a meeting (or for a single product, with its falling apart at kT/h). They're forward rates, in the limit of high pressure, with any complex in a steady state. An error of 10 kJ/mol changes one eightfold at 300 °C. The shared entropies' error can be tenfold too, and isn't in the spread."}, "known_errors": ["Against measurements on small molecules, ωB97M-V missed three of our five marks. Its reaction enthalpies are off by 7 kJ/mol on average (8%) in 27 cases with no transition metal, which passed, and by 20 (24%) in 14 with one, which missed. Its 16 rates of abstraction are off threefold on average, which passed. Its 12 other rates are off twentyfold, and their changes between like cases by 106%, which missed. The worst are its only two of transition metals: Ti(NMe2)4 with NH3 is ten million times too slow, for no known reason, and Fe(CO)4 with H2, which changes spin, 20,000 times too fast. Its 20 activation energies are off by 7 kJ/mol (42%), which missed. In that order CCSD(T), which lacks that Ti case, is off by 6%, 16%, elevenfold, eightfold and 21%. Four more cases have no calculated rate. Nearly all the rates are of silanes and germanes, and none is of Mo, W, Ru, Rh or Ir, nor of an exchange between centres, a silylation, an addition to an oxo or a transfer of O.", "In 47 random cases with a rate, most of them small, a separate search from other random starts gave one over ten times higher in 1 (2%), by 300,000 times, and over ten times lower in 2.", "DFT refines only the potential's lowest saddle for a stage, unless that fails. "], "molecules": {"IrCp": {"spin": "triplet", "other_spins_over_it_kJ_mol": {"singlet, as one determinant that mixes spins (⟨S²⟩ is 1.03 in ωB97M-V), so the pure spin's gap can be twice this": {"ωB97M-V": 25.5, "PW6B95-D3(BJ)": 26.3, "PBE0-D3(BJ)": 30.0, "r²SCAN-D4": 35.9}}, "charges_e": ["Ir +0.05"], "dipole_D": 0.71, "symmetry_number": 1}, "SiH4": {"spin": "singlet", "reacting_bonds": ["Si–H 1.48 Å, order 0.96"], "charges_e": ["Si +0.29"], "dipole_D": 0.0, "symmetry_number": 12}, "IrH(SiH3)Cp": {"spin": "singlet", "reacting_bonds": ["Ir–Si 2.34 Å, order 1.01", "Ir–H 1.61 Å, order 0.87"], "charges_e": ["Ir +0.08"], "dipole_D": 4.4, "symmetry_number": 1}}, "the_parted_bond_in_the_product": "Si–H 2.58 Å, order 0.07", "reaction_enthalpy_at_298_K_kJ_mol": {"ωB97M-V": -294.1, "PW6B95-D3(BJ)": -294.0, "PBE0-D3(BJ)": -302.4, "r²SCAN-D4": -303.8, "CCSD(T)": -310.6, "range": "16.6 kJ/mol, 6% of their mean size", "signs": "agree"}, "of_which_zero_point_kJ_mol": 9.6, "reaction_entropy_at_298_K_J_mol_K": -155.5, "ωB97M-V_reaction_free_energy_at_1_bar_kJ_mol": {"100 °C": -235.7, "200 °C": -219.9, "300 °C": -204.2, "400 °C": -188.7}, "paths": [{"whole_spin": "singlet", "tries": 72, "path": "The lowest found. A lower one may exist.", "stages": [{"no_barrier": "On the potential the free reactants can fall together into the product with no barrier. ωB97X-D3(BJ) single points at 24 places on that approach, from +44 to -323 kJ/mol over those molecules in their lowest spins, show none over 4 kJ/mol, though one between two of them wouldn't show, and that functional and basis tend to bind more than ωB97M-V does."}]}, {"whole_spin": "triplet", "tries": 72, "path": "The lowest found. A lower one may exist.", "stages": [{"no_saddle_in_DFT": "On the potential the free reactants can fall together into the product with no barrier. ωB97X-D3(BJ) single points at 21 places on that approach, from +6 to -245 kJ/mol over those molecules in their lowest spins, rise by 14 kJ/mol, so there may be a barrier of up to about that, but a search from their top found no saddle of this reaction."}]}], "rates": {"whole_spin": "singlet", "no_saddle": "The methods enter only by the reaction's free energy, so their agreement says nothing of the rate's error.", "°C": [100, 200, 300, 400], "log10_rate_constant_cm3_per_molecule_and_s": {"hard spheres": [-9.4, -9.3, -9.3, -9.3]}, "ωB97M-V_log10_chance_per_collision": [0.0, 0.0, 0.0, 0.0], "ωB97M-V_limited_at_300_°C_by": "the reactants' meeting, so this is only a ceiling, and the need to line up can make the real rate far lower"}, "doubts": ["A single product has to lose its energy in collisions, so at a reactor's low pressure the rate can be far lower, or the product may fall apart in another way.", "An open 5d shell has strong spin–orbit coupling, which is left out, and can move these energies by tens of kJ/mol.", "Some of these results are doubtful; see the notes after them."], "notes_on_the_results": {"doubts": ["A stage of the triplet path has no saddle in DFT, and its rate takes that stage to be no bottleneck.", "The rate is the singlet path's, which the reactants in their lowest spins can reach only by a change of spin. That crossing wasn't calculated, and can make it far slower."]}, "run_times": ["search over shapes, conformers and spins, with the learned potential OrbMol-v2, 3 runs (5 to 16 atoms): 13 to 61 s each on 4 vCPUs (Intel Xeon).", "ωB97X-D3(BJ) relaxations and vibrations, and single points in four functionals, in PySCF, 2 runs (11 to 16 atoms): 1,043 to 1,081 s each on 8 vCPUs (AMD EPYC).", "ωB97X-D3(BJ) relaxations and vibrations, and single points in four functionals, in PySCF (5 atoms): 24 s on 4 vCPUs (AMD EPYC).", "search for a reaction's path, with the learned potential OrbMol-v2, 2 runs (16 atoms): 313 to 348 s each on 16 vCPUs (AMD EPYC).", "ωB97X-D3(BJ) single points along a path, in PySCF (16 atoms): 1,359 s on 8 vCPUs (AMD EPYC).", "ωB97X-D3(BJ) single points along a path, and a saddle search from its top, in PySCF (16 atoms): 3,841 s on 8 vCPUs (Intel Xeon).", "CCSD(T) in a triple-zeta basis, and MP2 in that and a quadruple-zeta one, in PySCF, 2 runs (11 to 16 atoms): 2,271 to 4,381 s each on 16 vCPUs (AMD EPYC).", "CCSD(T) in a triple-zeta basis, and MP2 in that and a quadruple-zeta one, in PySCF (5 atoms): 38 s on 4 vCPUs (AMD EPYC)."]}